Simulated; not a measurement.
{"formula": "La3Ni2Rh2Ge4", "space_group": "Immm", "property": "Bader charges", "method": {"name": "r²SCAN, with Bader's analysis of the density", "program": "our DFT code", "known_error": "In our tests on over 100 crystals, our DFT code's and VASP's mean charges of an element differed by 0.01 e in the median, and by about 0.3 e at most, in perchlorates, where our DFT code's match a calculation with all the electrons."}, "notes": ["Sites are numbered by element in the order of the structure's list, and are given only where an element's atoms differ by 0.05 e or more.", "A Bader charge is not an oxidation state: in a salt it's usually smaller, and in an alloy it also counts how the atoms share the space.", "Our own script averages the atoms' charges, and gives any maximum of the density on a bond between two like atoms of a non-metal or metalloid to those atoms.", "Electrons between the atoms, as in an electride, count as an atom's unless the density has a maximum there."], "structure": {"cell": {"a": 4.232, "b": 4.215, "c": 24.514}, "sites": [["La", "2a", 0, 0, 0], ["La", "4j", 0.5, 0, 0.3539], ["Rh", "4i", 0, 0, 0.2491], ["Ni", "4j", 0.5, 0, 0.0982], ["Ge", "4i", 0, 0, 0.4473], ["Ge", "4j", 0.5, 0, 0.1958]], "relaxed_in": "r²SCAN", "starting_structure": "a guess, made by putting other elements into a known structure and scaling its cell"}, "values": {"mean_charges_e": {"La": 1.54, "Ni": -0.62, "Rh": -0.64, "Ge": -0.53}, "charges_of_unlike_sites_e": {"Ge1": -0.91, "Ge2": -0.14}, "mean_basin_volumes_Å3": {"La": 21.6, "Rh": 18.8, "Ni": 18.2, "Ge": 20.0}}, "ground_state": {"method": "r²SCAN", "program": "our DFT code", "energy_above_hull_meV_per_atom": 0, "magnetic_order": "none"}, "run_times": {"this_property": ["Our DFT code, r²SCAN single point with Bader charges (11 atoms, 400 k-points): 46 s on 4 vCPUs (AMD EPYC)."]}}